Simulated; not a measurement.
{"material": "R-3m RbHoSe₂(0001) on P-3m1 SrZn₂As₂(0001)", "family": "junctions of semiconductors and insulators", "design": {"substrate": "SrZn2As2", "film": "RbHoSe2", "fit": 1}, "method": "One abrupt interface between two stoichiometric slabs in vacuum, at 0 K, with the film strained to the substrate. Indices are on the axes of each space group's standard setting. Each crystal was relaxed beforehand in r²SCAN+rVV10 in VASP. The learned potential PET-MAD ranked its faces and endings, and with D3 chose the arrangement, and but for magnetic metals and some other magnets set the film's thinning and inner displacements and each slab's far face, which DFT holds as they are. r²SCAN+rVV10 in our DFT code (PAW, 480 eV, dipole correction) relaxed up to 6 Å on each side of the interface, and the same atoms of each slab alone, for up to three pairs of endings. The values are those of the pair with the highest work of separation less the cost of its two cuts, which is the potential's less what the bare slabs gain in DFT. Band edges are those of the unstrained bulk crystals in HSE06, plus any spin–orbit shift from r²SCAN in VASP, lined up by the atoms' potentials in each slab's middle, and followed to the interface along any field there.", "check_against_measurements": {"summary": "The valence offsets were compared with published measurements on 103 pairs, whatever face was measured, and the conduction offsets on 40, many of them derived from measured gaps. They were 0.91 and 0.93 eV off (root mean square). Half of the valence offsets were within 0.38 eV, but 19 missed by over 1 eV, and the worst by 3.9 eV. Sorted afterwards, those with a face that is said to be made neutral by a partly filled plane, or with a warning of a field, did no better than predicting no change, and those with a gap of over 6 eV were about 1.2 eV off. The work and the dipole are unchecked. About a fifth of the library was added after this comparison: most of its magnets, ordered alloys and semimetals, every crystal of over 24 atoms, and those with Pr, Nd or a noble gas.", "properties": {"valence offset": {"bar": "missed, with a mean error in a change of 0.92 eV, against a bar of 0.35 and 1.76 for predicting no change", "least_change_taken_as_resolved": "0.95 eV"}, "conduction offset": {"bar": "missed, with a mean error in a change of 0.70 eV, against a bar of 0.35 and 1.42 for predicting no change", "least_change_taken_as_resolved": "0.95 eV"}}}, "known_limit": "Where our DFT code holds a lanthanide's 4f shell in the core, it uses pslibrary's PAW files with an added f projector. That projector was set by agreement with VASP, so a repeat in VASP isn't wholly independent.", "warnings": ["The 4f electrons of Ho are held in the core, as for a trivalent atom, by pslibrary's PAW files with an added f projector that was set by agreement with VASP.", "Nothing tests how far the two crystals would react in time, or whether this interface could be grown. Other faces, endings or oxygen contents can give very different values."], "caution": "Some of these results are doubtful; see the notes after them.", "substrate": {"formula": "SrZn2As2", "space_group": "P-3m1", "lattice_lengths_A": [4.202, 4.202, 7.247], "face": "(0001)", "cells_in_the_ending": 1, "outer_planes_before_relaxing": "Zn, As at 0.7 Å, Sr at 2.7 Å", "on_the_relaxed_bare_face": "each element's outermost atom lies at a depth of 0.0 Å for Zn, 0.4 Å for As and 2.5 Å for Sr", "hse06_gap_eV": 1.09, "r2scan_rvv10_gap_without_spin_orbit_coupling_eV": 0.73, "spin_orbit_coupling_included": true, "bare_ionisation_energy_eV": 4.71, "bare_electron_affinity_eV": 3.63}, "film": {"formula": "RbHoSe2", "space_group": "R-3m", "lattice_lengths_A": [4.176, 4.176, 23.696], "face": "(0001)", "cells_in_the_ending": 2, "outer_planes_before_relaxing": "Rb, Se₂ at 2.4 Å", "on_the_relaxed_bare_face": "each element's outermost atom lies at a depth of 0.0 Å for Rb, 2.0 Å for Se and 3.6 Å for Ho", "note": "The lattice lengths are the unstrained crystal's, and the bare levels the strained film's.", "hse06_gap_eV": 2.56, "r2scan_rvv10_gap_without_spin_orbit_coupling_eV": 2.26, "spin_orbit_coupling_included": true, "bare_ionisation_energy_eV": 1.92, "bare_electron_affinity_eV": -0.64}, "fit": "2 cells of RbHoSe₂(0001) on 2 of SrZn₂As₂(0001), with [11-20] along [11-20], in 30.6 Å² and 64 atoms; the film is strained by +0.6% and +0.6% in the plane and −1.0% along its normal", "values": {"valence_offset_eV": 1.02, "conduction_offset_eV": 2.49, "work_of_separation_J_per_m2": 0.27, "shortest_distance_across_A": 3.67, "interface_dipole_eV": -1.77, "alignment": "staggered (type II), with the lower conduction edge in SrZn₂As₂ and the higher valence edge in RbHoSe₂"}, "standard_errors": {"valence_offset_eV": 0.2, "conduction_offset_eV": 0.2, "interface_dipole_eV": 0.2}, "definitions": {"valence_offset_eV": "The film's valence edge less the substrate's.", "conduction_offset_eV": "The film's conduction edge less the substrate's.", "work_of_separation_J_per_m2": "The energy to part the interface into two relaxed slabs, with the film still strained.", "shortest_distance_across_A": "The shortest distance between an atom of the substrate and one of the film.", "interface_dipole_eV": "How far joining raises the film's levels against the substrate's, from where a common vacuum level puts them.", "standard_errors": "Rough allowances for tied endings, a field in a slab, charge in r²SCAN's bands or a semimetal's gap on the k-mesh. They aren't statistical, and leave out the method's own error."}, "search": ["the learned potential PET-MAD, with D3's dispersion, relaxed 32 placings, and has a work of separation of 0.46 J/m² for this one", "SrZn₂As₂ ends, before relaxing and in one cell of its face, in Zn, As at 0.7 Å, Sr at 2.7 Å", "RbHoSe₂(0001) is made neutral by a partly filled outer plane, and ends, before relaxing and in 2 cells of its face, in Rb, Se₂ at 2.4 Å", "the potential has no spin, and was given Y in place of Ho"], "other_endings": [], "bonding": "shortest distance across 3.67 Å (Rb–Zn, the film's atom first); contacts within 1.17 times their covalent radii and 0.7 Å of both atoms' shortest: Rb–Zn 9.8 per nm² at 3.67–3.74 Å, Rb–As 6.5 per nm² at 3.86–3.95 Å", "structure": {"cell_A": [[4.202, 0.0, 0.0], [0.0, 7.278, 0.0], [0.0, 0.0, 67.2]], "symbols": "Zn As Sr As Zn Zn As Sr As Zn Zn As Sr As Zn Zn As Sr As Zn Zn As Sr As Zn Zn As Sr As Zn Zn As Sr As Zn Zn As Sr As Zn Rb Se Se Ho Ho Se Se Rb Rb Se Se Ho Ho Se Se Rb Rb Se Se Ho Ho Se Se Rb", "substrate_atoms": 40, "positions_from_the_learned_potential_A": [[2.1, 1.21, 7.41], [4.2, 2.43, 7.76], [0.0, 0.0, 9.87], [2.1, 1.21, 11.84], [-0.0, 2.43, 12.56], [2.1, 1.21, 14.43], [-0.0, 2.43, 15.15], [0.0, 0.0, 17.12], [2.1, 1.21, 19.09], [-0.0, 2.43, 19.81], [2.1, 1.21, 21.67], [-0.0, 2.43, 22.39], [0.0, 0.0, 24.36], [2.1, 1.21, 26.33], [-0.0, 2.43, 27.05], [2.1, 1.21, 28.92], [4.2, 2.42, 29.67], [4.2, 7.26, 31.56], [2.1, 1.21, 33.73], [0.0, 2.41, 33.95], [4.2, 4.85, 7.41], [2.1, 6.06, 7.76], [2.1, 3.64, 9.87], [4.2, 4.85, 11.84], [2.1, 6.07, 12.56], [4.2, 4.85, 14.43], [2.1, 6.07, 15.15], [2.1, 3.64, 17.12], [4.2, 4.85, 19.09], [2.1, 6.07, 19.81], [4.2, 4.85, 21.67], [2.1, 6.07, 22.39], [2.1, 3.64, 24.36], [4.2, 4.85, 26.33], [2.1, 6.07, 27.05], [4.2, 4.85, 28.92], [2.1, 6.06, 29.66], [2.1, 3.65, 31.56], [4.2, 4.85, 33.8], [2.1, 6.08, 34.1], [2.14, 3.45, 59.79], [2.14, 1.03, 57.67], [0.03, 4.69, 57.68], [2.13, 5.91, 56.12], [0.03, 2.23, 56.11], [2.13, 3.47, 54.55], [0.03, 7.11, 54.55], [0.03, 4.68, 52.18], [2.13, 1.04, 52.18], [0.03, 2.25, 49.82], [2.13, 5.89, 49.82], [0.03, 7.11, 48.27], [2.13, 3.47, 48.27], [0.03, 4.68, 46.73], [2.13, 1.04, 46.73], [2.13, 5.89, 44.36], [0.03, 2.25, 44.36], [2.13, 3.46, 42.06], [0.02, 7.12, 42.06], [2.13, 1.02, 40.43], [0.02, 4.7, 40.45], [2.13, 5.9, 38.92], [0.02, 2.25, 38.94], [2.12, 3.46, 36.75]], "relaxed_positions_A": [[2.1, 1.21, 7.41], [4.2, 2.43, 7.76], [0.0, 0.0, 9.87], [2.1, 1.21, 11.84], [0.0, 2.43, 12.56], [2.1, 1.21, 14.43], [0.0, 2.43, 15.15], [0.0, 0.0, 17.12], [2.1, 1.21, 19.09], [0.0, 2.43, 19.81], [2.1, 1.21, 21.67], [0.0, 2.43, 22.39], [0.0, 0.0, 24.36], [2.1, 1.21, 26.33], [0.0, 2.43, 27.05], [2.1, 1.21, 28.92], [4.2, 2.42, 29.64], [4.2, 7.26, 31.6], [2.1, 1.21, 33.69], [0.0, 2.4, 34.0], [4.2, 4.85, 7.41], [2.1, 6.06, 7.76], [2.1, 3.64, 9.87], [4.2, 4.85, 11.84], [2.1, 6.07, 12.56], [4.2, 4.85, 14.43], [2.1, 6.07, 15.15], [2.1, 3.64, 17.12], [4.2, 4.85, 19.09], [2.1, 6.07, 19.81], [4.2, 4.85, 21.67], [2.1, 6.07, 22.39], [2.1, 3.64, 24.36], [4.2, 4.85, 26.33], [2.1, 6.07, 27.05], [4.2, 4.85, 28.92], [2.1, 6.06, 29.64], [2.1, 3.65, 31.6], [4.2, 4.85, 33.76], [2.1, 6.08, 34.15], [2.13, 3.45, 59.77], [2.13, 1.04, 57.65], [0.02, 4.7, 57.66], [2.12, 5.92, 56.1], [0.02, 2.24, 56.09], [2.12, 3.47, 54.53], [0.02, 7.11, 54.53], [0.02, 4.69, 52.16], [2.12, 1.05, 52.16], [0.02, 2.26, 49.8], [2.12, 5.9, 49.8], [0.02, 7.12, 48.25], [2.12, 3.48, 48.25], [0.02, 4.69, 46.71], [2.12, 1.05, 46.71], [2.12, 5.9, 44.34], [0.02, 2.26, 44.34], [2.12, 3.48, 41.95], [0.02, 7.12, 41.97], [2.12, 1.03, 40.42], [0.02, 4.71, 40.41], [2.12, 5.92, 38.87], [0.02, 2.24, 38.9], [2.12, 3.46, 36.82]], "largest_force_eV_per_A": 0.011}, "notes_on_the_results": {"warnings": ["RbHoSe₂'s bare levels, and so the dipole, are those of its partly filled plane, and may be far from a real surface's. So may the line-up, where the crystals hardly bond.", "In r²SCAN's narrower gaps the two crystals' bands overlap, so charge that passes between them may make the offsets too small."]}, "run_times": ["structure search with the learned potential PET-MAD and D3 (64 atoms): 82 s on 16 vCPUs (Intel Xeon).", "r²SCAN+rVV10 potentials and edges of a bulk crystal in our DFT code, 2 runs (4 to 5 atoms): 5 to 6 s each on 16 vCPUs (AMD EPYC).", "HSE06 band edges of a bulk crystal in our DFT code (5 atoms): 7 s on 16 vCPUs (AMD EPYC).", "HSE06 band edges of a bulk crystal in our DFT code (4 atoms): 20 s on 16 vCPUs (AMD EPYC).", "r²SCAN+rVV10 relaxation of a slab in our DFT code, 3 runs (24 to 64 atoms): 22 to 287 s each on 16 vCPUs (Intel Xeon).", "r²SCAN+rVV10 single point of a slab in our DFT code, 3 runs (24 to 64 atoms): 33 to 289 s each on 16 vCPUs (Intel Xeon)."]}